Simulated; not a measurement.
{"property": "migration barrier, by several methods", "host": "InGaAs2", "host_structure": "ordered zinc-blende", "defect": "interstitial Fe", "charge": 1, "unpaired_electrons": 3, "definition": "The highest point of the lowest path that was found on which the guest can travel without end in at least one direction, counted from the defect's lowest form (a form is a relaxed local minimum), at a fixed charge and spin. As for diffusion in equilibrium, the path needn't pass through that form, though a guest that starts there has to get out of it first. The guest may take a host atom's site while that atom stays beside it (within 3.3 Å for the lowest form, unless the path has a lower one, and about 4.7 Å on the way, or 0.3 Å more in the larger cell). It leaves out the energy to form the defect, and any trapping at others. That path is r²SCAN's, for travel within the (0 0 1) plane. A rough first look in r²SCAN tried the charges +2, +1 and 0. This one was taken as the lowest of those over part of the gap. It needn't be the stable one at a given Fermi level.", "in_every_method": "The structures are r²SCAN's, in fixed supercells on the host's r²SCAN lattice, and the other methods' values are at those. A method shares the doubts of those that it builds on. There is no zero-point, thermal or spin–orbit term, and the two functionals have no added dispersion term. The number of unpaired electrons is held. A charged cell has a uniform background, and no correction, which would nearly cancel in a barrier.", "check_against_measurements": "The measured barriers were of guests and vacancies, mostly in silicon, all under 2.1 eV, and none of a halogen. RPA+ and CCSD(T) came no nearer than r²SCAN. The search can miss a lower form or path, which no later method would mend, and a measured barrier can include trapping or be along a harder direction.", "methods": [{"method": "r²SCAN", "program": "dft", "how": "Plane-wave PAW DFT, on the host's r²SCAN lattice, with the supercell fixed and all atoms free. Forms were relaxed from many starts and joined by climbing-image elastic bands, in r²SCAN at 420 eV, in 64 sites with 2×2×2 k-points. The search then went on from its low forms and hops in 144 sites with one mean-value k-point. In all it took 106 relaxations and 34 bands in r²SCAN. r²SCAN's barrier is from single points on the deciding structures, at 520 eV with 2×2×2 k-points. Those runs were made earlier, and aren't among the times below.", "known_error": "It missed 20 measured barriers in covalent semiconductors by 0.11 eV on average (at worst 0.75 too low).", "doubts": ["Some of these results are doubtful; see the notes after them."], "barrier_eV": 0.35, "notes_on_the_results": {"doubts": ["The search reached its limit of time before it had tried every likely hop, so a lower path is likelier than usual."]}}, {"method": "HSE06", "program": "dft", "how": "r²SCAN's value, plus the change from r²SCAN to HSE06 in self-consistent single points, in 64 sites at 520 eV with 2×2×2 k-points.", "known_error": "It missed 20 measured barriers in covalent semiconductors by 0.14 eV on average (at worst 0.76 too low).", "barrier_eV": 0.34}, {"method": "RPA+ on r²SCAN's orbitals", "program": "dft", "how": "r²SCAN's value, plus the change from r²SCAN to exact exchange with random-phase correlation and a local short-range correction, evaluated once on r²SCAN's orbitals. That is for the whole cell of 64 sites at 500 eV, without the cores' correlation, at the one k-point (½, ½, 0).", "known_error": "It missed 19 measured barriers in covalent semiconductors by 0.11 eV on average (at worst 0.78 too low). Another k-point moved its change by up to 0.24 eV in a test with a small gap, and by 0.03 or less in four others.", "barrier_eV": 0.36, "each_run_with_its_scf": ["70.0 minutes on 60 vCPUs, with 37 GiB", "56.5 minutes on 60 vCPUs, with 37 GiB"]}, {"method": "RPA+ on HSE06's orbitals", "program": "dft", "how": "HSE06's value, plus the change from HSE06 to exact exchange with random-phase correlation and a local short-range correction, evaluated once on HSE06's orbitals. That is for the whole cell of 64 sites at 500 eV, without the cores' correlation, at the one k-point (½, ½, 0).", "known_error": "It missed 20 measured barriers in covalent semiconductors by 0.11 eV on average (at worst 0.77 too low). Other k-points moved its change by up to 0.05 eV in five hops in Si and Ge.", "doubts": ["Some of these results are doubtful; see the notes after them."], "barrier_eV": 0.36, "each_run_with_its_scf": ["76.5 minutes on 60 vCPUs, with 66 GiB", "98.5 minutes on 60 vCPUs, with 66 GiB"], "notes_on_the_results": {"doubts": ["The program warned of gap_may_close, as given below."]}}, {"method": "CCSD(T) embedded in RPA+", "program": "dft", "how": "The value in RPA+ on HSE06's orbitals, plus the change when coupled cluster with singles, doubles and perturbative triples replaces it for a region around the defect, in the same cell and at the same k-point. It keeps about 8 to 11 virtual natural orbitals for each occupied one, with an MP2 correction for more. The rest of the crystal stays in RPA+.", "known_error": "It missed 20 measured barriers in covalent semiconductors by 0.11 eV on average (at worst 0.73 too low). A larger region or more virtual orbitals moved it by up to 0.03 eV in five simple closed-shell hops.", "why_null": "It wasn't run, since a region of whole shells, with all the nearest neighbours of the atoms that change, would have over about 33 occupied orbitals, the limit that was set for these machines' memory.", "barrier_eV": null}], "warnings_in_those_runs": {"gap_may_close": "In an SCF for embedding: The band gap may be spurious or overestimated because this calculation uses exact exchange with too few k-points."}, "structures": {"about": "r²SCAN's places in the smaller cell, in Å, of the atoms near the change, at the minimum and then at the saddle, where like atoms are paired by nearness. The saddle needn't lie beside the minimum, so the arrows needn't show a single hop, and an atom's periodic image may be nearer to the guest than the place that is shown.", "unit_cell_ang": [[4.153, 0.0, 0.0], [0.0, 4.153, 0.0], [0.0, 0.0, 5.924]], "supercell_ang": [[0.0, 0.0, 11.847], [8.305, 8.305, 5.924], [-8.305, 8.305, -5.924]], "atoms": ["Fe 0.00 0.00 0.00 → 1.12 0.33 -0.76", "As 1.75 0.59 1.50 → 1.70 0.50 1.51", "As -0.59 -1.75 -1.49 → -0.46 -1.65 -1.38", "Ga 1.72 -1.71 0.01 → 1.70 -1.86 0.05", "Ga 1.70 2.60 0.05 → 1.72 2.69 0.10", "As -0.43 2.45 -1.30 → -0.40 2.45 -1.34", "As -2.44 0.44 1.31 → -2.50 0.43 1.38", "In -0.47 0.41 -3.02 → -0.48 0.40 -3.10", "Ga -2.60 -1.69 -0.03 → -2.53 -1.62 0.01", "In -0.41 0.47 3.04 → -0.46 0.45 2.99"]}, "run_times": ["r²SCAN single point, in the DFT code, 2 runs (65 atoms): 163 to 197 s each on 16 vCPUs (AMD EPYC).", "HSE06 single point, in the DFT code, 2 runs (65 atoms): 801 to 1,213 s each on 16 vCPUs (AMD EPYC).", "HSE06 single point, in the DFT code, 2 runs (65 atoms): 493 to 630 s each on 60 vCPUs (Intel Xeon).", "RPA+ single point on r²SCAN's orbitals, in the DFT code, 2 runs (65 atoms): 3,392 to 4,199 s each on 60 vCPUs (Intel Xeon).", "RPA+ single point on HSE06's orbitals, in the DFT code, 2 runs (65 atoms): 4,594 to 5,909 s each on 60 vCPUs (Intel Xeon)."]}